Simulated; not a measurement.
{"formula": "Y3NS3", "space_group": "P2_1/c", "property": "effective masses", "method": {"name": "r²SCAN without spin–orbit coupling or phonons, as the bare bands' conductivity masses, averaged over each edge's carriers at 300 K", "program": "The DFT code and BoltzTraP2 26.3.1", "known_error": "In our tests against HSE06 with spin–orbit coupling, r²SCAN's mean masses were 8% off for the electrons of 12 semiconductors and 13% off for the holes of nine, which were mostly too light."}, "notes": ["A carrier's mass is the harmonic mean over directions.", "The distance to the next band is the least at one k-point, among the states within 0.1 eV of the edge.", "Coordinates of k are in the reciprocal axes of the conventional cell.", "The remaining notes are on the crystal's structure and ground state.", "The gap in r²SCAN is typically 20 to 30% too narrow, by our tests."], "caution": "The crystal's structure or ground state is in some doubt; see the notes after the results.", "structure": {"cell": {"a": 7.379, "b": 11.22, "c": 7.841, "beta": 106.14}, "sites": [["Y", "4e", 0.1247, 0.0404, 0.3558], ["Y", "4e", 0.2673, 0.7205, 0.1403], ["Y", "4e", 0.3295, 0.0971, 0.8164], ["N", "4e", 0.1773, 0.5354, 0.128], ["S", "4e", 0.0022, 0.7267, 0.8048], ["S", "4e", 0.296, 0.5278, 0.5964], ["S", "4e", 0.4536, 0.1996, 0.5359]], "relaxed_in": "r²SCAN", "starting_structure": "a guess, made by putting other elements into another crystal's structure, and relaxing or resizing it with learned potentials"}, "values": {"electron_mass_mₑ": 1.3, "electron_masses_by_direction_mₑ": {"at 4° from the normal to the ab plane": 0.65, "along b": 1.6, "at 4° from a": 4.8}, "electron_density_of_states_mass_mₑ": 2.1, "effective_density_of_conduction_states_at_300_K_per_cm3": 7.4e+19, "conduction_bottom_at": "near k = (0.35, 0, 0.04)", "distance_to_the_next_conduction_band_eV": 0.08, "hole_mass_mₑ": 1.7, "hole_masses_by_direction_mₑ": {"at 8° from [101]": 0.95, "along b": 1.9, "at 11° from [10−1]": 6.3}, "hole_density_of_states_mass_mₑ": 3.9, "effective_density_of_valence_states_at_300_K_per_cm3": 2e+20, "valence_top_at": "Γ", "distance_to_the_next_valence_band_eV": 0.0}, "ground_state": {"method": "r²SCAN", "program": "dft", "energy_above_hull_meV_per_atom": 42, "magnetic_order": "none"}, "notes_on_the_results": {"notes": ["The remaining notes are on the crystal's structure and ground state.", "Another structure of this formula, one built by analogy with a form of Dy₃NS₃, in space group Pnma, lies 34 meV per atom below the crystal."]}, "run_times": {"this_property": ["r²SCAN single point with band energies, 6 runs (28 atoms, 20 k-points): from 20 s (bands at 32 k-points) to 63 s (bands at 320 k-points) on 16 vCPUs (AMD EPYC), summing to 4.2 min.", "r²SCAN single point with band energies (28 atoms, 20 k-points, bands at 1 k-point): 17 s on 4 vCPUs (AMD EPYC).", "BoltzTraP2, band interpolation and Boltzmann transport (28 atoms, 9 bands, 586 irreducible k-points): 18 s on 4 vCPUs (AMD EPYC).", "Together these used 70 vCPU-minutes."]}}